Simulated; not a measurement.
{"film": "amorphous InGaZnO₄", "defect": "an added O₂ molecule", "series": "O₂ molecules in amorphous InGaZnO₄, from site to site", "method": "Plane-wave PAW DFT in our DFT code, at the one k-point (¼, ¼, ¼) and at the film's own fixed lattice. r²SCAN found the structures, with the middle of a smooth cutoff at 330 eV in the searches and then at 540 eV. HSE06, DD-PBE0 and HISS are single points at those structures, at 510 eV. DD-PBE0 has 1/ε∞ = 0.276 of exact exchange, by the film's calculated ε∞, and HISS is a double range-separated hybrid. An even number of electrons was relaxed without spin, and then tested for a lower magnetic state in r²SCAN, but not in the hybrids. \"HSE06, relaxed\" is no single point, but has each structure converged again in HSE06. At each charge DFT relaxed starting structures about the site. Where a first round of those gave a form of the wanted sort, with an even number of electrons, a learned potential proposed more. The lowest form of that sort was taken, which needn't be the lowest in the cell. Where hops were searched, it then settled, step by step, into any lower minimum that it reaches with its charge kept, either over less than 0.2 eV or, if that minimum is no hop away, by a way no higher than its lowest hop. The film wasn't annealed about it. The two added O stay bonded: as a molecule at 0, a superoxide at −1 and a peroxide at −2. Unlike other even forms, the molecule was relaxed with spin, as a triplet, and has to keep at least 1.4 of its spin of 2 on its own atoms. Two separate added O may lie lower, and so may the charge −4, as two oxide ions. The first starts lay within about 3.5 Å of the chosen O, and were followed wherever they relaxed to. No dispersion correction was added, which would lower a molecule's energy in the film. Its turning and rattling are treated as harmonic vibrations, which is crude in a wide void. A hop moves the defect by over 1.5 Å, or changes which anions are bonded to each other. It keeps its charge all the way, and in r²SCAN has a barrier back of at least 0.15 eV. Ways on which the charge leaves for a band weren't aimed at, and don't count. A hop may only cross the void that it's in, and leaving that can take several times as much, so the lowest doesn't show how mobile it is. It starts beside its cell's widest void, so the barriers to leaving that are probably higher than those between narrower places. Only the triplet's moves to other voids were aimed at, and at most sites only to those in which the molecule has at least 1.6 of its spin. That shuts out narrow voids, and any where it shares its spin with the film's O. A way counts if it keeps 1.4 at every minimum, though it may have less at a saddle. Splitting, or bonding to the film's O as a singlet, may be easier. A hop's barrier is r²SCAN's highest saddle over the start, with no zero-point energy or correction for images. Where it has several, those within 0.1 eV of that one were tested too, and some lower ones, as where its prefactor is large. Its rate adds the waiting time over any of them that lengthens the wait by a quarter or more in some method. An untested one may still be the slowest. A rate is along that one way, and counts no time in any minimum but the start. A hop's end may fall further. A single hop may be undone, so these aren't the activation energies of diffusion. Climbing-image nudged elastic bands (NEBs) ran towards the likeliest neighbouring minima. A saddle was sought at each hump, and any that converged was relaxed down both sides, until saddles, or NEBs with no hump, joined the two ends, or a few rounds had run. The lowest hops found are given, with each sort of end in turn. Rates are from harmonic transition-state theory with quantum modes and no thermal expansion, times Skodje and Truhlar's tunnelling factor for a parabolic barrier. A prefactor is one saddle's rate divided by exp(−barrier/kT), so it includes the zero-point energy, which the barrier leaves out. Every method's rate has r²SCAN's prefactor, in which any other mode within 15 cm⁻¹ of zero counts as 15. The modes are the whole cell's, at the lower cutoff. Structures and charges are r²SCAN's. A way that was still unjoined after a few rounds of NEBs was dropped, unless those put it under every joined hop, in which case more were run. In, Ga and Zn count as bonded to O, F or N within 2.65, 2.35 and 2.5 Å, and to Cl within 0.35 more. Two anions are bonded within 2.1 Å, or 2.3 with Cl. A metal's count of O leaves out an added O₂. Its bond to O is broken or made if it passes that length by 0.15 Å on both sides.", "film's_making": "The film is modelled by 8 cubic, periodic and stoichiometric cells of 168 atoms, with no surface and no hydrogen of their own. A learned potential cooled each from a melt, at 10 K/ps from 1,900 to 700 K, at no pressure. r²SCAN relaxed the cells to zero pressure, though a cube keeps a shear stress of about 1 GPa, and aged them: it put a vacancy (neutral, and +2) or a proton at each O, or a hydride beside each metal atom, relaxed, undid that and relaxed again, and kept any form that was over 0.04 eV lower with no O–O or metal–metal bond. A wider search can still find lower ones. A sputtered or ALD film isn't made so, and its structure may differ.", "known_errors": "At 14 sites of seven such defects in two compositions, r²SCAN's search was repeated with about twice the starts and paths. Two, of F and Cl in an O's place, found lower starts and hadn't ended. Of the others' 14 lowest barriers, eight stayed within 0.05 eV, and six fell, by 3 to 23%, so a lower hop is often missed. Converged again in cells four times as large, in r²SCAN at the lower cutoff, 13 barriers moved by 0.06 eV (root mean square; 4% of their mean), and one of them by about 20%. Another, which moves 26 atoms, didn't converge there. At the same structures, 94 r²SCAN barriers, none of them O₂'s, differed in VASP by 0.05 eV (root mean square; 4% of their mean), and the oxide ion's by 9%. Against the RPA at the same structures, 131 barriers of F, Cl, N₂ and the oxide ion differed by 8% in r²SCAN, 4% in HSE06, 5% in DD-PBE0 and 14% in HISS (root mean squares, over their mean of 1.3 eV). These defects' prefactors weren't tested, and nor was the harmonic approximation.", "lab_check": "We know of no measured barrier or rate that is surely this defect's, so these values are unchecked.", "cell": {"atoms": "In24 Ga24 Zn24 O96", "side_Å": 12.85, "film's_density_g/cm³": 5.84}, "site": "cell 7, site 95, an O that was chosen beside its cell's widest void", "charges": [{"charge": "0", "start": {"it_is": "a triplet O₂ molecule", "bonds": ["O–O at 1.224 Å"], "its_anions": [{"atom": "O", "its_metals_(and_how_many_O_each_has)": "none", "Bader_charge_e": -0.19, "spin": 0.78}, {"atom": "O", "its_metals_(and_how_many_O_each_has)": "none", "Bader_charge_e": -0.02, "spin": 0.95}]}, "other_charges'_lowest_forms,_with_electrons_at_the_conduction_edge": {"−1": {"away_Å": 0.5, "over_this_start,_with_that_move_but_no_barrier_eV": {"r²SCAN": -0.75, "HSE06": -1.0, "DD-PBE0": -1.4, "HISS": -1.43, "HSE06, relaxed": -1.04}}, "−2": {"away_Å": 0.7, "over_this_start,_with_that_move_but_no_barrier_eV": {"r²SCAN": -0.85, "HSE06": -1.24, "DD-PBE0": -2.04, "HISS": -2.02}}}, "search": "12 relaxations at neighbouring places, 7 NEBs and 5 saddles, some of which may be the same", "hops": [{"hop": "O₂ moves to another place", "its_move_Å": 5.45, "saddles_on_the_way": 2, "film's_change": {"furthest_move": "O by 6.30 Å", "move_over_0.5_Å": "4 O and 2 Zn", "bonds_broken": "1 Zn–O", "bonds_made": "1 Zn–O"}, "saddle": {"its_unstable_mode_moves_most": "O", "bonds": ["O–O at 1.222 Å"], "its_anions": [{"atom": "O", "its_metals_(and_how_many_O_each_has)": "Zn at 2.24 Å (3 O)", "Bader_charge_e": -0.1, "spin": 0.83}, {"atom": "O", "its_metals_(and_how_many_O_each_has)": "In at 2.44 Å (5 O)", "Bader_charge_e": -0.11, "spin": 0.85}], "moving_O's_metals": "Zn at 2.24 Å (3 O)", "atoms_within_3.5_Å_of_the_moving_O_xyz": "O 0.00 0.00 0.00; O 1.11 -0.50 0.10; Zn -1.15 -1.00 1.64; O -2.39 -0.46 0.34; O -0.19 -1.83 -1.75; O 1.77 0.76 -1.76; O 0.41 -0.35 2.60; O 0.66 2.29 1.28; Ga 0.49 -0.31 -2.66; In 2.42 1.53 0.37; In -2.32 -1.10 -1.68; O -1.22 0.27 -2.91; Ga 0.12 1.37 2.86; O 1.29 -2.71 1.07", "imaginary_wavenumber_cm⁻¹": 65}, "end": {"it_is": "a triplet O₂ molecule", "bonds": ["O–O at 1.219 Å"], "its_anions": [{"atom": "O", "its_metals_(and_how_many_O_each_has)": "none", "Bader_charge_e": -0.03, "spin": 0.95}, {"atom": "O", "its_metals_(and_how_many_O_each_has)": "In at 2.59 Å (5 O)", "Bader_charge_e": -0.17, "spin": 0.77}]}, "end_over_the_start_eV": {"r²SCAN": 0.46, "HSE06": 0.58, "DD-PBE0": 0.6, "HISS": 0.75, "HSE06, relaxed": 0.57}, "barrier_eV": {"r²SCAN": 1.81, "HSE06": 1.92, "DD-PBE0": 1.93, "HISS": 1.97, "HSE06, relaxed": 1.9}, "barrier's_range_across_methods": {"eV": 0.16, "percent_of_their_mean": 8}, "zero-point_change_eV": 0.0, "rates": {"100 °C": {"prefactor_THz": 7.6, "log10_of_the_rate_per_second": {"r²SCAN": -11.6, "HSE06": -13.0, "DD-PBE0": -13.2, "HISS": -13.8, "HSE06, relaxed": -12.8}, "range_in_decades": 2.2}, "250 °C": {"prefactor_THz": 8.0, "log10_of_the_rate_per_second": {"r²SCAN": -4.6, "HSE06": -5.6, "DD-PBE0": -5.7, "HISS": -6.1, "HSE06, relaxed": -5.4}, "range_in_decades": 1.5}, "400 °C": {"prefactor_THz": 8.1, "log10_of_the_rate_per_second": {"r²SCAN": -0.7, "HSE06": -1.4, "DD-PBE0": -1.5, "HISS": -1.9, "HSE06, relaxed": -1.3}, "range_in_decades": 1.2}}}], "notes": ["r²SCAN's search found a way at about 0.72 eV on which its charge or spin doesn't stay in place, and which isn't counted.", "In r²SCAN, HSE06, DD-PBE0, HISS and relaxed HSE06, another charge's lowest form lies under the top of every hop that was found, so it may sooner change its charge in a film that has free electrons. Doing so in place may take more."]}], "note_on_the_runs": "A run of rough relaxations has up to four, with the time of all and the steps of the longest.", "run_times": ["rough r²SCAN relaxations of a search, in our DFT code, 3 runs (170 atoms): 2,165 to 3,449 s each on 8 vCPUs (Intel Xeon).", "rough r²SCAN bands, with their saddles and descents, in our DFT code, 7 runs (170 atoms): 986 to 9,357 s each on 8 vCPUs (AMD EPYC, Intel Xeon).", "r²SCAN saddle search and single point, in our DFT code (170 atoms): 759 s on 16 vCPUs (Intel Xeon).", "single points in HSE06, DD-PBE0, HISS, with the search for lower states, in our DFT code, 2 runs (170 atoms): 199 to 243 s each on one H100.", "HSE06 saddle search and single point, in our DFT code (170 atoms): 116 s on one H100.", "r²SCAN relaxation and single point, in our DFT code (170 atoms): 1,077 s on 16 vCPUs (Intel Xeon).", "HSE06 relaxation and single point, in our DFT code (170 atoms): 82 s on one H100.", "the whole cell's rough r²SCAN force constants, by finite differences, in our DFT code, 2 runs (170 atoms): 302 to 309 s each on one H100."]}